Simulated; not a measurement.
{"title": "Ordered monolayers of R–C≡CH (R = 1H,1H,2H,2H-perfluorodecyl) on bare RuAl(110)", "method": "Plane-wave PAW DFT in VASP 6.6.1, at 0 K with no vibrations. rev-vdW-DF2 relaxed the structures, and r²SCAN+rVV10, optB88-vdW and BEEF-vdW are single points on those. The three vdW-DFs use VASP's recommended PAW datasets at 500 eV, and r²SCAN+rVV10 harder ones at 600 eV. The single points have real-space projectors, a dipole correction and on a metal a finer mesh of k-points than the relaxations. Smearing is Gaussian, of 0.15 eV on a metal and otherwise 0.03, and energies are extrapolated to none. At each density, rigid molecules with extended chains were packed from random starts, the learned potential PET-MAD-S with D3 relaxed and varied the best of those, and DFT relaxed the lowest few. The free molecule is the lowest of up to four conformers, with its chain extended.", "known_errors": "This kind of calculation missed our marks against measured monolayers, each of which was compared at its measured density, or else at the one with the lowest energy per molecule. For 33 layers the change of work function was off by 0.5 to 0.6 eV (69 to 87%, by the functional), mostly too negative, which is about as poor as guessing one value. Only 8 of those were measured from a clean face, and there rev-vdW-DF2 was off by 0.4 eV (56%). The tilts of 22 were off by 23° (109%), mostly too large. The thicknesses of 13 were off by 18%, and the densities of 18 by 19%, both mostly too small. The energies are unchecked. A second, harder search of 55 random layers found a packing over 0.1 eV lower for 3 of them, by up to 0.3 eV (16%). It moved their changes of work function, which depend strongly on the packing, by about 0.14 eV (12%) on average, and by up to 1.6 eV. Finer k-points moved 16 layers' energies by at most 0.02 eV (0.3% on average). The layer is a perfect crystal with at most three molecules in its cell, on a flat face. So small a cell can space the heads unevenly, which overstates a layer's crowding. A real layer has disordered chains, domains and pinholes, and may rebuild the face, as thiolates do on Cu, Ag and Au by binding adatoms. The search started from the stated form of the head, with acidic protons free to move, so another form may be lower. No barrier to forming the layer, or to its falling apart, was calculated. The energies leave out the entropy that a gas loses on binding, and any solvent, so they don't by themselves say which density forms. ", "face": {"name": "bare RuAl(110)", "made": "The slab was cut from the bulk crystal, with 4 atomic layers. The lowest 2 are held at the bulk's places. It keeps the lattice constants of r²SCAN+rVV10, and was relaxed again in each layer's own cell.", "caveat": "In r²SCAN+rVV10 this slab is slightly lower with weak magnetic moments, which may be an artefact of the functional."}, "molecule": {"formula": "C₁₂H₅F₁₇", "smiles": "C#CCCC(F)(F)C(F)(F)C(F)(F)C(F)(F)C(F)(F)C(F)(F)C(F)(F)C(F)(F)F", "R": "1H,1H,2H,2H-perfluorodecyl"}, "equation": "R–C≡CH → RCC* + ½ H₂", "notation": "* marks what is on the face, and a negative energy is downhill from the clean face and the gas. A tilt is from the face's normal, and the thickness runs from the clean face's highest atom to each molecule's highest, both other than H, and is averaged over the cell's molecules. The change of work function is that of the vacuum level over the face, against that under the slab.", "layers": [{"molecules_per_nm²": 3.19, "area_per_molecule_Å²": 31.3, "molecules_in_the_cell": 2, "k_points": "5×6", "energy_of_the_equation_per_molecule_eV": {"rev-vdW-DF2": -2.86, "r²SCAN+rVV10": -3.24, "optB88-vdW": -3.19, "BEEF-vdW": -2.56}, "energy_per_area_in_rev-vdW-DF2_eV_per_nm²": -9.1, "change_of_work_function_eV": {"rev-vdW-DF2": 0.97, "r²SCAN+rVV10": 0.96, "optB88-vdW": 1.02, "BEEF-vdW": 1.08}, "work_function_of_the_clean_slab_eV": {"rev-vdW-DF2": 4.95, "r²SCAN+rVV10": 4.81, "optB88-vdW": 4.92, "BEEF-vdW": 4.91}, "tilt_of_each_tail_degrees": [41, 39], "thickness_Å": 13.2, "gauche_bonds_within_the_cell's_tails": 0, "each_molecule's_bonds_to_the_face_Å": ["C–Al 1.93, C–Ru 2.08, C–Ru 2.09, C–Ru 2.18, C–Al 2.20, C–Ru 2.20", "C–Ru 1.92, C–Ru 2.03, C–Ru 2.16, C–Al 2.38"], "packings_relaxed_with_the_potential": 80, "DFT's_other_packings_above_it_eV_per_molecule": [0.07, 0.08]}, {"molecules_per_nm²": 2.66, "area_per_molecule_Å²": 37.6, "molecules_in_the_cell": 1, "k_points": "6×8", "energy_of_the_equation_per_molecule_eV": {"rev-vdW-DF2": -2.98, "r²SCAN+rVV10": -3.36, "optB88-vdW": -3.3, "BEEF-vdW": -2.64}, "energy_per_area_in_rev-vdW-DF2_eV_per_nm²": -7.9, "change_of_work_function_eV": {"rev-vdW-DF2": 0.63, "r²SCAN+rVV10": 0.6, "optB88-vdW": 0.66, "BEEF-vdW": 0.72}, "work_function_of_the_clean_slab_eV": {"rev-vdW-DF2": 4.94, "r²SCAN+rVV10": 4.81, "optB88-vdW": 4.91, "BEEF-vdW": 4.91}, "tilt_of_each_tail_degrees": [51], "thickness_Å": 11.1, "gauche_bonds_within_the_cell's_tails": 0, "each_molecule's_bonds_to_the_face_Å": ["C–Al 1.96, C–Ru 2.07, C–Ru 2.08, C–Al 2.16, C–Ru 2.20, C–Ru 2.22"], "packings_relaxed_with_the_potential": 62, "DFT's_other_packings_above_it_eV_per_molecule": [0.2, 0.25]}, {"molecules_per_nm²": 2.28, "area_per_molecule_Å²": 43.9, "molecules_in_the_cell": 2, "k_points": "4×5", "energy_of_the_equation_per_molecule_eV": {"rev-vdW-DF2": -2.8, "r²SCAN+rVV10": -3.1, "optB88-vdW": -3.07, "BEEF-vdW": -2.45}, "energy_per_area_in_rev-vdW-DF2_eV_per_nm²": -6.4, "change_of_work_function_eV": {"rev-vdW-DF2": -0.04, "r²SCAN+rVV10": -0.05, "optB88-vdW": -0.02, "BEEF-vdW": 0.05}, "work_function_of_the_clean_slab_eV": {"rev-vdW-DF2": 4.95, "r²SCAN+rVV10": 4.82, "optB88-vdW": 4.93, "BEEF-vdW": 4.92}, "tilt_of_each_tail_degrees": [57, 55], "thickness_Å": 10.7, "gauche_bonds_within_the_cell's_tails": 0, "each_molecule's_bonds_to_the_face_Å": ["C–Ru 1.94, C–Ru 2.07, C–Ru 2.18, C–Al 2.26", "C–Ru 1.94, C–Ru 2.11, C–Ru 2.19, C–Al 2.20"], "packings_relaxed_with_the_potential": 80, "DFT's_other_packings_above_it_eV_per_molecule": [0.09, 0.11]}], "between_the_densities": {"molecules_per_nm²_with_the_lowest_energy_per_molecule": {"rev-vdW-DF2": 2.66, "r²SCAN+rVV10": 2.66, "optB88-vdW": 2.66, "BEEF-vdW": 2.66}, "one_density_is_within_0.05_eV_of_the_lowest_in_every_method": true, "energy_of_each_added_molecule_eV": {"from 2.28 to 2.66 per nm²": {"rev-vdW-DF2": -4.1, "r²SCAN+rVV10": -4.9, "optB88-vdW": -4.7, "BEEF-vdW": -3.8}, "from 2.66 to 3.19 per nm²": {"rev-vdW-DF2": -2.2, "r²SCAN+rVV10": -2.6, "optB88-vdW": -2.6, "BEEF-vdW": -2.2}}, "note": "An added molecule's energy is a small difference between two layers, which magnifies their errors several times."}, "structure_of_one_layer": {"molecules_per_nm²": 3.19, "cell_Å": [[2.977, 8.42, 0.0], [-5.954, 4.21, 0.0], [0.0, 0.0, 42.0]], "atoms_Å": ["Ru 0.00 6.31 1.00 held", "Al 1.49 4.21 1.00 held", "Ru 0.00 4.21 3.10 held", "Al 1.49 6.31 3.10 held", "Ru -0.01 6.29 5.26", "Al 1.49 8.40 5.17", "Ru 0.04 8.50 7.38", "Al -1.48 2.13 7.33", "Ru -2.98 2.10 1.00 held", "Al 1.49 8.42 1.00 held", "Ru 0.00 8.42 3.10 held", "Al -1.49 2.10 3.10 held", "Ru -2.99 2.11 5.22", "Al -1.49 4.19 5.22", "Ru -3.00 4.20 7.39", "Al -1.50 6.23 7.35", "Ru -2.98 6.31 1.00 held", "Al -1.49 4.21 1.00 held", "Ru -2.98 4.21 3.10 held", "Al -1.49 6.31 3.10 held", "Ru -2.96 6.30 5.25", "Al -1.48 8.41 5.23", "Ru -2.98 8.50 7.41", "Al -1.50 10.59 7.32", "Ru -2.98 10.52 1.00 held", "Al -1.49 8.42 1.00 held", "Ru -2.98 8.42 3.10 held", "Al -1.49 10.52 3.10 held", "Ru -2.97 10.50 5.22", "Al -4.50 4.22 5.16", "Ru -0.01 0.03 7.28", "Al -4.46 6.30 7.34", "Ru 0.00 2.10 1.00 held", "Al -4.47 4.21 1.00 held", "Ru 0.00 0.00 3.10 held", "Al -4.47 6.31 3.10 held", "Ru -0.01 2.12 5.21", "Al 1.50 4.20 5.16", "Ru 0.10 4.19 7.44", "Al 1.49 6.37 7.34", "C -1.45 7.71 8.60", "C -1.47 9.05 8.89", "C -1.41 9.62 10.30", "C -2.04 10.99 10.54", "C -1.81 11.39 11.99", "F -2.23 10.37 12.82", "F -0.46 11.58 12.21", "C -2.55 12.69 12.45", "F -3.83 12.66 11.95", "F -1.91 13.77 11.88", "C -2.62 12.85 14.01", "F -3.48 11.91 14.48", "F -1.37 12.62 14.51", "C -3.11 14.25 14.51", "F -2.19 15.19 14.13", "F -4.30 14.52 13.90", "C -3.29 14.33 16.07", "F -2.08 14.08 16.65", "F -4.18 13.38 16.47", "C -3.81 15.72 16.60", "F -2.95 16.69 16.19", "F -5.04 15.95 16.07", "C -3.93 15.81 18.16", "F -4.73 14.80 18.62", "F -2.69 15.67 18.72", "C -4.53 17.15 18.69", "F -3.78 18.20 18.29", "F -5.80 17.32 18.27", "F -4.53 17.11 20.04", "H -0.35 9.65 10.60", "H -1.91 8.89 10.96", "H -1.60 11.78 9.90", "H -3.13 10.97 10.34", "C -1.63 4.30 8.73", "C -0.46 4.38 9.39", "C -0.04 4.53 10.80", "C -0.76 5.74 11.42", "C -0.64 5.79 12.93", "F -1.30 4.72 13.50", "F 0.68 5.71 13.32", "C -1.24 7.11 13.52", "F -2.49 7.27 12.95", "F -0.44 8.14 13.09", "C -1.40 7.20 15.07", "F -2.29 6.24 15.46", "F -0.18 6.93 15.63", "C -1.90 8.60 15.60", "F -0.97 9.54 15.25", "F -3.09 8.88 14.99", "C -2.11 8.68 17.15", "F -0.91 8.47 17.76", "F -2.98 7.71 17.54", "C -2.67 10.07 17.64", "F -1.85 11.06 17.21", "F -3.91 10.25 17.10", "C -2.81 10.20 19.20", "F -3.63 9.21 19.66", "F -1.58 10.07 19.78", "C -3.41 11.56 19.69", "F -2.63 12.60 19.32", "F -4.66 11.75 19.20", "F -3.48 11.53 21.04", "H 1.05 4.62 10.90", "H -0.34 3.61 11.34", "H -0.36 6.68 11.00", "H -1.83 5.70 11.17"]}, "run_times": ["rev-vdW-DF2 relaxation of a molecule in VASP, with the learned potential PET-MAD-S choosing the steps (34 atoms): 715 s on 32 vCPUs (AMD EPYC).", "single points of a molecule in VASP, in rev-vdW-DF2, optB88-vdW, BEEF-vdW (34 atoms): 3,075 s on 32 vCPUs (AMD EPYC).", "single points of a molecule in VASP, in r²SCAN+rVV10 (34 atoms): 609 s on 32 vCPUs (AMD EPYC).", "single points of a molecule in VASP, in rev-vdW-DF2, optB88-vdW (34 atoms): 1,267 s on 32 vCPUs (AMD EPYC).", "rev-vdW-DF2 relaxation of a molecule in VASP, with the learned potential PET-MAD-S choosing the steps (2 atoms): 160 s on 8 vCPUs (AMD EPYC).", "single points of a molecule in VASP, in rev-vdW-DF2, optB88-vdW, BEEF-vdW (2 atoms): 206 s on 8 vCPUs (AMD EPYC).", "single points of a molecule in VASP, in r²SCAN+rVV10 (2 atoms): 183 s on 8 vCPUs (AMD EPYC).", "search over packings with the learned potential PET-MAD-S and D3, 2 runs (106 to 122 atoms): 519 to 551 s each on 32 vCPUs (AMD EPYC).", "rev-vdW-DF2 relaxation in VASP, with the learned potential PET-MAD-S choosing the steps, 12 runs (56 to 122 atoms): 1,974 to 23,103 s each on 32 vCPUs (AMD EPYC, Intel Xeon).", "rev-vdW-DF2 relaxation in VASP, with the learned potential PET-MAD-S choosing the steps, 5 runs (24 to 40 atoms): 867 to 2,462 s each on 16 vCPUs (AMD EPYC, Intel Xeon).", "single points in VASP, in rev-vdW-DF2, optB88-vdW, BEEF-vdW, 7 runs (56 to 122 atoms): 2,532 to 10,968 s each on 32 vCPUs (AMD EPYC, Intel Xeon).", "single points in VASP, in rev-vdW-DF2, optB88-vdW, BEEF-vdW, 3 runs (24 to 40 atoms): 1,826 to 2,850 s each on 16 vCPUs (AMD EPYC, Intel Xeon).", "single points in VASP, in r²SCAN+rVV10, 6 runs (24 to 122 atoms): 2,411 to 10,506 s each on 32 vCPUs (AMD EPYC, Intel Xeon).", "single points in VASP, in rev-vdW-DF2, with spin, 3 runs (57 to 122 atoms): 948 to 4,738 s each on 32 vCPUs (AMD EPYC).", "search over packings with the learned potential PET-MAD-S and D3 (57 atoms): 283 s on 16 vCPUs (AMD EPYC)."]}